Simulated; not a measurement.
{"formula": "Ca2YCu9", "space_group": "P6_3/mmc", "property": "orbital make-up of the electronic states", "method": {"name": "r²SCAN, with Löwdin's projections of the states", "program": "our DFT code", "known_error": "In our tests on 61 crystals, our DFT code and VASP agreed within 0.05 eV on a centre and 1 point on a share nine times in ten, but another choice of orbitals often changes a share by 10 to 60% of itself, and typically moves a centre by 0.1 eV, or by 0.3 for an early metal's d and 0.7 for a metal's p."}, "notes": ["Our DFT code projects the states on free atoms' orbitals, made orthogonal by Löwdin's method, and our own script averages over energy, so counts and shares are approximate.", "A shell's centre is the mean energy of the middle 80% of its filled states, over all its element's atoms, and its marks are the means around their 10% and 90% points. Its count includes its share of the bonds, so a formally empty shell has one too.", "Energies are from the Fermi level, and states are counted down to −12 eV, or −17 for Y 4d. A shell may have gaps between its marks, so its centre is a mean and needn't be a level. Weight in a distant band can pull a mark far out, and the centre too.", "Densities of states are of both spins, and are converged to about 5%, except beside narrow peaks and in dips. Those at the Fermi level are averaged over about 0.1 eV, so beside a steep edge they take in its tail.", "The empty d shell of Ca is projected on for the shares, and not for the counts.", "The d shells of Ca and Y are wide enough to take in part of the neighbours' states, so their weight in the filled states and at the Fermi level can be too high."], "caution": "Some of these results are doubtful; see the notes after them.", "values": {"filled_shells": {"Y 4d": {"electrons_per_atom": 2.2, "centre_eV": -2.72, "lower_mark_eV": -5.5, "upper_mark_eV": -0.3}, "Cu 3d": {"electrons_per_atom": 9.8, "centre_eV": -3.21, "lower_mark_eV": -4.3, "upper_mark_eV": -2.2}}, "states_at_the_fermi_level_per_eV_per_atom": 0.45, "mean_states_per_eV_per_atom_in_ranges_from_the_fermi_level": {"−1.5 to 0 eV": 0.37, "−0.3 to 0 eV": 0.46, "0 to 0.3 eV": 0.6, "0 to 1.5 eV": 0.52}, "shares_at_the_fermi_level_percent": {"Y 4d": 20, "Ca 3d": 19, "Cu 3d": 17, "the rest": 44}, "states_at_the_fermi_level_per_eV_per_atom_of_its_element": {"Ca 3d": 0.52, "Y 4d": 1.06, "Cu 3d": 0.1}}, "structure": {"cell": {"a": 5.086, "c": 16.814}, "sites": [["Ca", "4f", "1/3", "2/3", 0.0386], ["Y", "2c", "1/3", "2/3", 0.25], ["Cu", "2a", 0, 0, 0], ["Cu", "2b", 0, 0, 0.25], ["Cu", "2d", "1/3", "2/3", 0.75], ["Cu", "12k", 0.1661, 0.3322, 0.6298]], "relaxed_in": "r²SCAN", "starting_structure": "a guess, made by putting other elements into another crystal's structure, and relaxing or resizing it with learned potentials"}, "ground_state": {"method": "r²SCAN", "program": "our DFT code", "energy_above_hull_meV_per_atom": 23, "magnetic_order": "none"}, "notes_on_the_results": {"notes": ["Within 1.5 eV of the Fermi level the density of states, per eV and atom and averaged over about 0.1 eV, is highest (0.61) at +0.15 eV. Within 1.5 eV of the Fermi level it is lowest (0.29) at −1.25 eV.", "The rest of the states lies in shells that aren't named, such as most elements' outer s, or in no orbital, as between the atoms. At the Fermi level it is so large that the named shells are a poor description. Most metals' empty p shells aren't projected on, so their neighbours' counts and shares take in part of that weight."]}, "run_times": {"this_property": ["Our DFT code, r²SCAN single point with density of states, 2 runs (24 atoms, 192 k-points, 900-point k-mesh for the density of states): 1.7 to 2.1 min each on 16 vCPUs (Intel Xeon).", "Of these, the runs added for the analysis of the shells (methods run: r²SCAN) used 27 vCPU-minutes.", "Of these, the runs added for the analysis of the Fermi level (methods run: r²SCAN) used 34 vCPU-minutes.", "A calculation may also rest on runs that weren't added for it."]}}